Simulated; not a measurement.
{"reaction": "Ga(C2H5)3 + GeH4 → GaH(C2H5)2 + GeH3CH2CH3", "what": "Exchange of ligands in the gas: C2H5 on Ga changes places with H on the Ge of GeH4.", "about": "One reaction of two uncharged molecules in the gas. The first is a precursor for atomic layer or chemical vapour deposition, a fragment of one or the product of its earlier exchanges, and the other a co-reactant, etchant, by-product or radical that it may meet. Such reactions run where doses overlap, and are only analogues of those on a surface. The reaction was listed by rule, so the same pair may react faster in another way, and its molecules may never have been made. Each is taken as a monomer, though some, such as BH3 and many of Al's, dimerise. Formulas show which atoms are joined, and no multiple bonds.", "method": {"program": "PySCF 2.15.1, in Gaussian basis sets with density fitting. Elements beyond Kr have scalar-relativistic core potentials, and lighter ones no relativity.", "search": "The learned potential OrbMol-v2 searched each molecule's shapes, conformers and spins. It sought the path from random guesses with the bonds half made, and by drawing the free molecules together, and followed each saddle down on both sides. Isomers of one complex are taken to interconvert freely.", "structures": "The lowest few forms of each molecule and the lowest path's saddles were relaxed in ωB97X-D3(BJ), in def2-TZVP with def2-SVP on C and H. So were that path's intermediates, and the reactants' complex and the deepest one where the potential binds them by over 34 kJ/mol, in one whole spin. That functional also gave the harmonic vibrations (by finite differences), the dipoles, the Mayer bond orders and the Hirshfeld charges, whose free atoms are spherical, spin-restricted Hartree–Fock ones.", "energies": "Single points on those structures in def2-TZVPD, with no counterpoise correction. ωB97M-V is the main method, and each molecule has the spin that is lowest in it. Open shells are unrestricted, and so is a singlet saddle, pair's complex or molecule with a partly filled d shell, where ωB97X-D3(BJ) finds that lower. Those states were tested for stability only in that functional, from which the others start. The d⁰ molecules of Cr, Ru and Os were tested too, unless a doubt says otherwise, but are taken as open shells only where all four functionals prefer that by 8 kJ/mol or more, since exact exchange favours it. Other singlet molecules are restricted and untested. r²SCAN has no exact exchange, and usually puts barriers too low. Spin–orbit coupling is left out, but for the levels of free O, OH and halogen atoms, which are from separate first-order PBE0 runs in our DFT code.", "CCSD(T)": "On restricted Hartree–Fock orbitals with a frozen core, in def2-TZVPP, plus MP2's change on going to def2-QZVPP. It isn't extrapolated to a complete basis. Transition metals' outer s and p shells, and the d shells of Ga to Br and In to I, are correlated in these valence bases with no counterpoise correction, which overbinds their saddles and complexes (by up to 26 kJ/mol, or 39%, in a few tests in MP2).", "thermal_terms": "Ideal gases at 1 bar, of rigid rotors with unscaled harmonic vibrations, each in one conformer. The entropy of modes under about 100 cm⁻¹ is damped by Grimme's formula. All the methods share these terms.", "rates": "Transition-state theory from the free reactants over each saddle, with Eckart's tunnelling. That is in series with their meeting, as hard spheres 5 Å across, and with the products' parting, by detailed balance with such a meeting (or for a single product, with its falling apart at kT/h). They're forward rates, in the limit of high pressure, with any complex in a steady state. An error of 10 kJ/mol changes one eightfold at 300 °C. The shared entropies' error can be tenfold too, and isn't in the spread."}, "known_errors": ["Against measurements on small molecules, ωB97M-V missed three of our five marks. Its reaction enthalpies are off by 7 kJ/mol on average (8%) in 27 cases with no transition metal, which passed, and by 20 (24%) in 14 with one, which missed. Its 16 rates of abstraction are off threefold on average, which passed. Its 12 other rates are off twentyfold, and their changes between like cases by 106%, which missed. The worst are its only two of transition metals: Ti(NMe2)4 with NH3 is ten million times too slow, for no known reason, and Fe(CO)4 with H2, which changes spin, 20,000 times too fast. Its 20 activation energies are off by 7 kJ/mol (42%), which missed. In that order CCSD(T), which lacks that Ti case, is off by 6%, 16%, elevenfold, eightfold and 21%. Four more cases have no calculated rate. Nearly all the rates are of silanes and germanes, and none is of Mo, W, Ru, Rh or Ir, nor of an exchange between centres, a silylation, an addition to an oxo or a transfer of O.", "In 47 random cases with a rate, most of them small, a separate search from other random starts gave one over ten times higher in 1 (2%), by 300,000 times, and over ten times lower in 2.", "DFT refines only the potential's lowest saddle for a stage, unless that fails. "], "molecules": {"Ga(C2H5)3": {"spin": "singlet", "reacting_bonds": ["Ga–C 1.98 Å, order 1.01"], "charges_e": ["Ga +0.50"], "dipole_D": 0.0, "symmetry_number": 3}, "GeH4": {"spin": "singlet", "reacting_bonds": ["Ge–H 1.53 Å, order 0.96"], "charges_e": ["Ge +0.24"], "dipole_D": 0.0, "symmetry_number": 12}, "GaH(C2H5)2": {"spin": "singlet", "reacting_bonds": ["Ga–H 1.58 Å, order 0.95"], "charges_e": ["Ga +0.46"], "dipole_D": 0.68, "symmetry_number": 1}, "GeH3CH2CH3": {"spin": "singlet", "reacting_bonds": ["Ge–C 1.95 Å, order 1.02"], "charges_e": ["Ge +0.27"], "dipole_D": 0.81, "symmetry_number": 1}}, "reaction_enthalpy_at_298_K_kJ_mol": {"ωB97M-V": -0.5, "PW6B95-D3(BJ)": -0.4, "PBE0-D3(BJ)": -0.9, "r²SCAN-D4": 0.6, "CCSD(T)": 2.3, "range": "3.2 kJ/mol, of values near zero", "signs": "too near zero to tell"}, "of_which_zero_point_kJ_mol": 2.3, "reaction_entropy_at_298_K_J_mol_K": 31.9, "ωB97M-V_reaction_free_energy_at_1_bar_kJ_mol": {"100 °C": -13.0, "200 °C": -17.1, "300 °C": -21.3, "400 °C": -25.7}, "paths": [{"whole_spin": "singlet", "tries": 208, "path": "The lowest found. A lower one may exist.", "stages": [{"saddle_between": "the reactants' complex and the products' complex, by descents on the potential, whose saddle is like this one", "imaginary_mode_cm-1": "355i", "enthalpy_over_the_free_reactants_at_298_K_kJ_mol": {"ωB97M-V": 124.8, "PW6B95-D3(BJ)": 114.2, "PBE0-D3(BJ)": 111.8, "r²SCAN-D4": 110.2, "range": "14.6 kJ/mol, 13% of their mean size", "signs": "agree"}, "of_which_zero_point_kJ_mol": 11.5, "entropy_at_298_K_J_mol_K": -172.6, "parting": ["Ga–C 2.21 Å, order 0.51", "Ge–H 1.85 Å, order 0.34"], "forming": ["Ga–H 1.66 Å, order 0.54", "Ge–C 2.36 Å, order 0.48"], "other_bonds_between_the_two": ["Ga–Ge 2.68 Å, order 0.32"], "charge_on_the_first_reactants_atoms_e": 0.01, "structure_Å": "Ga 0.00 0.00 0.00; C -0.13 1.91 -0.48; H 0.72 2.17 -1.14; H 0.01 2.51 0.43; C -1.46 2.27 -1.16; H -1.60 1.69 -2.09; H -2.32 2.05 -0.51; H -1.52 3.33 -1.43; C -1.81 -0.36 1.21; H -2.86 -0.23 0.92; H -1.52 0.67 1.49; C -1.68 -1.25 2.45; H -2.31 -0.88 3.27; H -0.64 -1.27 2.82; H -1.99 -2.28 2.25; C 1.44 -1.01 0.90; H 2.40 -0.69 0.46; H 1.49 -0.71 1.96; C 1.28 -2.52 0.76; H 2.08 -3.08 1.29; H 0.32 -2.87 1.18; H 1.30 -2.84 -0.29; Ge -1.93 -1.72 -0.71; H -2.79 -2.52 0.31; H -0.44 -0.84 -1.37; H -2.85 -0.90 -1.62; H -1.25 -2.88 -1.49"}]}], "rates": {"°C": [100, 200, 300, 400], "log10_rate_constant_cm3_per_molecule_and_s": {"ωB97M-V": [-32.8, -28.8, -26.2, -24.3], "PW6B95-D3(BJ)": [-31.3, -27.7, -25.2, -23.5], "PBE0-D3(BJ)": [-31.0, -27.4, -25.0, -23.3], "r²SCAN-D4": [-30.7, -27.2, -24.9, -23.2], "range": [2.1, 1.6, 1.3, 1.1]}, "ωB97M-V_log10_chance_per_collision": [-23.3, -19.4, -16.8, -14.9], "ωB97M-V_limited_at_300_°C_by": "a saddle", "ωB97M-V_tunnelling_factor_at_the_highest_saddle": [1.1, 1.1, 1.0, 1.0]}, "run_times": ["search over shapes, conformers and spins, with the learned potential OrbMol-v2, 4 runs (5 to 22 atoms): 10 to 64 s each on 4 vCPUs (AMD EPYC, Intel Xeon).", "ωB97X-D3(BJ) relaxations and vibrations, and single points in four functionals, in PySCF, 2 runs (16 to 22 atoms): 351 to 920 s each on 8 vCPUs (AMD EPYC).", "ωB97X-D3(BJ) relaxations and vibrations, and single points in four functionals, in PySCF, 2 runs (5 to 11 atoms): 24 to 197 s each on 4 vCPUs (AMD EPYC).", "search for a reaction's path, with the learned potential OrbMol-v2, 2 runs (27 atoms): 1,017 to 1,635 s each on 16 vCPUs (AMD EPYC, Intel Xeon).", "ωB97X-D3(BJ) saddle search and vibrations, and single points in four functionals, in PySCF (27 atoms): 3,471 s on 8 vCPUs (Intel Xeon).", "CCSD(T) in a triple-zeta basis, and MP2 in that and a quadruple-zeta one, in PySCF (22 atoms): 4,328 s on 32 vCPUs (AMD EPYC).", "CCSD(T) in a triple-zeta basis, and MP2 in that and a quadruple-zeta one, in PySCF (5 atoms): 44 s on 4 vCPUs (AMD EPYC).", "CCSD(T) in a triple-zeta basis, and MP2 in that and a quadruple-zeta one, in PySCF (16 atoms): 986 s on 16 vCPUs (AMD EPYC).", "CCSD(T) in a triple-zeta basis, and MP2 in that and a quadruple-zeta one, in PySCF (11 atoms): 237 s on 8 vCPUs (Intel Xeon)."]}